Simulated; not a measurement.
{"material": "Fm-3m Ag(111) on F-43m InAs(111)A", "family": "metals on semiconductors and insulators", "design": {"substrate": "InAs", "film": "Ag", "fit": 1}, "method": "One abrupt interface between two stoichiometric slabs in vacuum, at 0 K, with the film strained to the substrate. Indices are on the axes of each space group's standard setting. Each crystal was relaxed beforehand in r²SCAN+rVV10 in VASP. The learned potential PET-MAD ranked its faces and endings, and with D3 chose the arrangement, and but for magnetic metals and some other magnets set the film's thinning and inner displacements and each slab's far face, which DFT holds as they are. r²SCAN+rVV10 in our DFT code (PAW, 480 eV, dipole correction) relaxed up to 6 Å on each side of the interface, and the same atoms of each slab alone, for up to three pairs of endings. The values are those of the pair with the highest work of separation less the cost of its two cuts, which is the potential's less what the bare slabs gain in DFT. Band edges are those of the unstrained bulk crystals in HSE06, plus any spin–orbit shift from r²SCAN in VASP, lined up by the atoms' potentials in each slab's middle, and followed to the interface along any field there.", "check_against_measurements": {"summary": "The barriers were compared with published measurements on 249 pairs, whatever face was measured and with a pair's two barriers related by its measured gap, and were 0.45 eV off for electrons and 0.53 for holes (root mean square), with the largest misses on wide gaps. Their differences between two substrates under one metal beat predicting none, though for electrons only narrowly without the gaps of over 5 eV, but those between two metals on one substrate didn't: they were 0.44 eV off against 0.38, though 70% of those measured at 0.2 eV or more had the right sign. The works were compared with those of 62 pairs, mostly from liquid drops on ceramics or glass and then raised by 28% (the median by which the solid metals' calculated surface energies exceed their liquids' measured surface tensions), and were 0.76 J/m² too high on average, most of all on nitrides, SiC and diamond, and their differences were worse than predicting none (1.04 against 0.54 J/m²). The dipole is unchecked. Where two metals' barriers were calculated to differ by 0.65 eV or more, the measured difference was typically a third of that, so a ranking of metals is the calculation's, and may not hold in real contacts. The 25 electron barriers that were calculated at 0.6 eV or less, with 1.5 eV or more for holes, were 0.5 eV too low on average. About a fifth of the library was added after this comparison: most of its magnets, ordered alloys and semimetals, every crystal of over 24 atoms, and those with Pr, Nd or a noble gas. Eleven electron barriers with those metals, seven of them Cr's, were then 0.77 eV off, or 0.43 without Cr on BN, which was 2.2 eV too low. Three more were stopped unfinished.", "properties": {"electron barrier": {"bar": "missed, with an error in a change of substrate of 0.63 eV, against a bar of 0.40 and 1.31 for predicting no change", "least_change_taken_as_resolved": "0.65 eV"}, "hole barrier": {"bar": "missed, with an error in a change of substrate of 0.80 eV, against a bar of 0.40 and 1.71 for predicting no change", "least_change_taken_as_resolved": "0.8 eV"}}, "failed": {"a barrier's change between two metals on one substrate": "an error of 0.44 eV, against a bar of 0.40 and 0.38 for predicting no change", "work of separation": "an error in a change of 1.04 J/m², against a bar of 0.45 and 0.54 for predicting no change"}}, "warnings": ["Nothing tests how far the two crystals would react in time, or whether this interface could be grown. Other faces, endings or oxygen contents can give very different values."], "caution": "Some of these results are doubtful; see the notes after them.", "substrate": {"formula": "InAs", "space_group": "F-43m", "lattice_lengths_A": [6.088, 6.088, 6.088], "face": "(111)A", "cells_in_the_ending": 4, "outer_planes_before_relaxing": "In₃, As₄ at 0.9 Å", "on_the_relaxed_bare_face": "each element's outermost atom lies at a depth of 0.0 Å for In and 0.1 Å for As", "hse06_gap_eV": 0.29, "r2scan_rvv10_gap_without_spin_orbit_coupling_eV": 0.12, "spin_orbit_coupling_included": true, "bare_ionisation_energy_eV": 4.5, "bare_electron_affinity_eV": 4.21}, "film": {"formula": "Ag", "space_group": "Fm-3m", "lattice_lengths_A": [4.083, 4.083, 4.083], "face": "(111)", "cells_in_the_ending": 1, "outer_planes_before_relaxing": "Ag, Ag at 2.4 Å", "note": "The lattice lengths are the unstrained crystal's, and the bare levels the strained film's.", "bare_work_function_eV": 4.49}, "fit": "9 cells of Ag(111) on 4 of InAs(111)A, with [01-1] along [10-1], in 64.2 Å² and 101 atoms; the film is strained by −0.6% and −0.6% in the plane and +0.6% along its normal", "values": {"electron_barrier_eV": -0.27, "hole_barrier_eV": 0.56, "work_of_separation_J_per_m2": 1.05, "shortest_distance_across_A": 2.84, "interface_dipole_eV": 0.55}, "standard_errors": {"electron_barrier_eV": 0.27, "hole_barrier_eV": 0.27, "interface_dipole_eV": 0.27}, "definitions": {"electron_barrier_eV": "The substrate's conduction edge less the Fermi level.", "hole_barrier_eV": "The Fermi level less the substrate's valence edge.", "work_of_separation_J_per_m2": "The energy to part the interface into two relaxed slabs, with the film still strained.", "shortest_distance_across_A": "The shortest distance between an atom of the substrate and one of the film.", "interface_dipole_eV": "How far joining raises the film's levels against the substrate's, from where a common vacuum level puts them.", "standard_errors": "Rough allowances for tied endings, a field in a slab, charge in r²SCAN's bands or a semimetal's gap on the k-mesh. They aren't statistical, and leave out the method's own error."}, "search": ["the learned potential PET-MAD, with D3's dispersion, relaxed 32 placings of 2 pairs of endings, and has a work of separation of 1.14 J/m² for this one", "InAs(111)A is made neutral by a partly filled outer plane, and ends, before relaxing and in 4 cells of its face, in In₃, As₄ at 0.9 Å"], "other_endings": ["in the same DFT with InAs ending in As, In₄ at 2.6 Å, which ranks 0.05 J/m² behind: electron barrier −0.19 eV, hole barrier 0.48 eV, dipole −0.26 eV and work of separation 1.16 J/m², with a bare ionisation energy of 5.23 eV for InAs and Ag–As nearest across (its joined cell's furthest atom, of As, moved 2.85 Å; less sure, for charge in r²SCAN's own bands, a negative barrier, a rearranged joined cell and a rearranged bare slab)"], "bonding": "shortest distance across 2.84 Å (Ag–As, the film's atom first); contacts within 1.17 times their covalent radii and 0.7 Å of both atoms' shortest: Ag–As 1.6 per nm² at 2.84 Å, Ag–In 10.9 per nm² at 2.86–3.35 Å", "structure": {"cell_A": [[8.609, 0.0, 0.0], [-4.305, 7.456, 0.0], [0.0, 0.0, 48.0]], "symbols": "In As As As As In In In In As As As As In In In In As As As As In In In In As As As As In In In In As As As As In In In In As As As As In In In In As As As As In In In Ag Ag Ag Ag Ag Ag Ag Ag Ag Ag Ag Ag Ag Ag Ag Ag Ag Ag Ag Ag Ag Ag Ag Ag Ag Ag Ag Ag Ag Ag Ag Ag Ag Ag Ag Ag Ag Ag Ag Ag Ag Ag Ag Ag Ag", "substrate_atoms": 56, "positions_from_the_learned_potential_A": [[0.0, 7.45, 6.62], [2.04, 6.27, 8.13], [4.3, 2.35, 8.13], [-2.03, 6.27, 8.13], [-0.0, 2.48, 7.65], [0.0, 0.14, 8.82], [-2.02, 3.65, 8.82], [0.01, 7.45, 9.47], [2.02, 3.65, 8.83], [4.31, 7.45, 11.52], [6.46, 3.73, 11.52], [4.3, 0.0, 11.96], [2.16, 3.73, 11.53], [2.15, 1.24, 12.48], [-0.0, 4.97, 12.48], [6.46, 1.24, 12.48], [4.3, 4.97, 12.48], [2.15, 1.24, 15.12], [-0.0, 4.97, 15.12], [6.46, 1.24, 15.12], [4.3, 4.97, 15.12], [4.3, 2.49, 16.0], [2.15, 6.21, 16.0], [0.0, 2.49, 16.0], [-2.15, 6.21, 16.0], [4.3, 2.49, 18.63], [2.15, 6.21, 18.63], [0.0, 2.49, 18.63], [-2.15, 6.21, 18.63], [-2.15, 3.73, 19.51], [4.3, 7.46, 19.51], [2.15, 3.73, 19.51], [-0.0, 7.46, 19.51], [-2.15, 3.73, 22.15], [4.3, 7.46, 22.15], [2.15, 3.73, 22.15], [-0.0, 7.46, 22.15], [0.0, 4.97, 23.03], [2.15, 1.24, 23.03], [4.3, 4.97, 23.03], [6.46, 1.24, 23.03], [-0.0, 4.97, 25.74], [2.12, 1.23, 25.66], [4.3, 5.0, 25.67], [6.48, 1.23, 25.66], [2.17, 6.22, 26.6], [4.3, 2.49, 26.34], [-2.17, 6.23, 26.59], [-0.0, 2.47, 26.59], [2.43, 6.38, 29.31], [4.31, 2.49, 28.98], [-2.46, 6.39, 29.3], [-0.01, 2.14, 29.3], [-2.05, 3.8, 29.52], [-0.01, 7.34, 29.52], [2.05, 3.78, 29.51], [1.41, 5.81, 41.38], [-0.02, 4.98, 39.01], [1.41, 4.15, 36.64], [1.41, 5.81, 34.33], [-0.02, 4.97, 31.98], [7.15, 0.84, 41.38], [5.72, 0.01, 39.01], [2.84, 6.63, 36.64], [7.17, 0.82, 34.26], [5.73, 0.0, 31.98], [-0.03, 3.32, 41.38], [7.15, 2.49, 39.01], [-0.03, 1.66, 36.64], [-0.03, 3.32, 34.33], [7.16, 2.47, 31.97], [4.28, 5.81, 41.38], [2.85, 4.98, 39.01], [4.28, 4.15, 36.64], [4.28, 5.84, 34.25], [2.85, 4.99, 31.97], [1.41, 0.84, 41.38], [8.59, 0.01, 39.01], [-2.9, 6.63, 36.64], [1.39, 0.82, 34.26], [8.59, 0.0, 31.53], [2.84, 3.32, 41.38], [1.41, 2.49, 39.01], [2.84, 1.66, 36.64], [2.86, 3.31, 34.27], [1.4, 2.48, 31.97], [-1.46, 5.81, 41.38], [5.72, 4.98, 39.01], [-1.46, 4.15, 36.64], [-1.46, 5.81, 34.33], [5.71, 4.99, 31.97], [4.28, 0.84, 41.38], [2.85, 0.01, 39.01], [-0.03, 6.63, 36.64], [4.28, 0.85, 34.27], [-1.48, 7.46, 31.97], [5.71, 3.32, 41.38], [4.28, 2.49, 39.01], [5.71, 1.66, 36.64], [5.7, 3.31, 34.27], [4.28, 2.49, 31.79]], "relaxed_positions_A": [[0.0, 7.45, 6.62], [2.04, 6.27, 8.13], [4.3, 2.35, 8.13], [-2.03, 6.27, 8.13], [-0.0, 2.48, 7.65], [0.0, 0.14, 8.82], [-2.02, 3.65, 8.82], [0.01, 7.45, 9.47], [2.02, 3.65, 8.83], [4.31, 7.45, 11.52], [6.46, 3.73, 11.52], [4.3, 0.0, 11.96], [2.16, 3.73, 11.53], [2.15, 1.24, 12.48], [0.0, 4.97, 12.48], [6.46, 1.24, 12.48], [4.3, 4.97, 12.48], [2.15, 1.24, 15.12], [0.0, 4.97, 15.12], [6.46, 1.24, 15.12], [4.3, 4.97, 15.12], [4.3, 2.49, 16.0], [2.15, 6.21, 16.0], [0.0, 2.49, 16.0], [-2.15, 6.21, 16.0], [4.3, 2.49, 18.63], [2.15, 6.21, 18.63], [0.0, 2.49, 18.63], [-2.15, 6.21, 18.63], [-2.15, 3.73, 19.51], [4.3, 7.46, 19.51], [2.15, 3.73, 19.51], [0.0, 7.46, 19.51], [-2.15, 3.73, 22.15], [4.3, 7.46, 22.15], [2.15, 3.73, 22.15], [0.0, 7.46, 22.15], [0.0, 4.97, 23.03], [2.15, 1.24, 23.03], [4.3, 4.97, 23.03], [6.46, 1.24, 23.03], [-0.01, 4.98, 25.7], [2.13, 1.24, 25.65], [4.29, 5.0, 25.65], [6.49, 1.23, 25.65], [2.15, 6.22, 26.6], [4.31, 2.48, 26.39], [-2.18, 6.23, 26.59], [-0.0, 2.48, 26.6], [2.45, 6.38, 29.28], [4.33, 2.47, 29.04], [-2.54, 6.43, 29.26], [0.01, 2.14, 29.28], [-2.02, 3.84, 29.54], [-0.03, 7.29, 29.53], [2.06, 3.78, 29.55], [1.46, 5.78, 41.41], [0.02, 4.95, 39.03], [1.45, 4.12, 36.67], [1.41, 5.8, 34.36], [-0.03, 4.98, 31.98], [7.2, 0.81, 41.41], [5.76, -0.02, 39.03], [2.89, 6.61, 36.67], [7.17, 0.82, 34.31], [5.71, 0.01, 32.01], [0.02, 3.29, 41.41], [7.2, 2.46, 39.03], [0.02, 1.64, 36.67], [-0.02, 3.32, 34.36], [7.14, 2.49, 32.01], [4.33, 5.78, 41.41], [2.89, 4.95, 39.03], [4.32, 4.12, 36.67], [4.29, 5.82, 34.32], [2.84, 5.0, 32.02], [1.46, 0.81, 41.41], [8.63, -0.02, 39.03], [-2.85, 6.61, 36.67], [1.41, 0.82, 34.32], [8.56, 0.02, 31.85], [2.89, 3.29, 41.41], [1.46, 2.46, 39.03], [2.89, 1.64, 36.67], [2.86, 3.31, 34.32], [1.39, 2.49, 32.02], [-1.41, 5.78, 41.41], [5.76, 4.95, 39.03], [-1.42, 4.12, 36.67], [-1.45, 5.8, 34.35], [5.7, 5.0, 32.0], [4.33, 0.81, 41.41], [2.89, -0.02, 39.03], [0.02, 6.61, 36.67], [4.28, 0.84, 34.31], [-1.49, 7.47, 32.0], [5.76, 3.29, 41.41], [4.33, 2.46, 39.03], [5.76, 1.64, 36.67], [5.71, 3.31, 34.31], [4.26, 2.5, 31.88]], "largest_force_eV_per_A": 0.01}, "notes_on_the_results": {"known_limit": "Against measurements of liquid metals on crystals with a gap, this method's works of separation did worse than predicting no change. They are those of ideal, clean faces, and can be many times the measured ones, above all on diamond, SiC and nitrides. Our DFT code often warns that a k-mesh, which is shifted off Γ, lacks the crystal's symmetry. For 107 bulk crystals with that warning, the HSE06 gaps were within 0.1 eV of VASP's. Its effect on the slabs is untested. ", "warnings": ["InAs's bare levels, and so the dipole, are those of its partly filled plane, and may be far from a real surface's. So may the line-up, where the crystals hardly bond.", "r²SCAN all but closes InAs's gap, so its edges are less sure.", "The Fermi level has reached r²SCAN's own conduction band, whose carriers hold it back, so the barriers are less sure. The edges are read just behind the relaxed atoms.", "A negative barrier's size isn't reliable, since the edges were corrected after the charge had settled, and the k-mesh misses the band's extremum. It means that there is little or no barrier, and that the other is about the gap."]}, "run_times": ["structure search with the learned potential PET-MAD and D3 (101 atoms): 264 s on 16 vCPUs (AMD EPYC).", "r²SCAN+rVV10 potentials and edges of a bulk crystal in our DFT code (2 atoms): 4 s on 16 vCPUs (AMD EPYC).", "HSE06 band edges of a bulk crystal in our DFT code (2 atoms): 6 s on 16 vCPUs (AMD EPYC).", "r²SCAN+rVV10 relaxation of a slab in our DFT code, 5 runs (45 to 101 atoms): 44 to 409 s each on 16 vCPUs (AMD EPYC, Intel Xeon).", "r²SCAN+rVV10 single point of a slab in our DFT code, 5 runs (45 to 101 atoms): 62 to 804 s each on 16 vCPUs (AMD EPYC, Intel Xeon)."]}